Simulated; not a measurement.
{"material": "amorphous Si₉₁Ti₉ oxynitride with 29% N", "family": "silicate, aluminate and oxynitride glasses", "design": {"Al": 0, "Mg": 0, "Sr": 0, "La": 0, "Y": 0, "Sc": 0, "Ta": 0, "Ti": 9, "nitrogen": 29}, "nominal_atomic_percent": {"Si": 33.13, "Ti": 3.28, "O": 45.15, "N": 18.44}, "method": "One small cell of this glass, which a learned potential quenched from the melt. r²SCAN in the DFT code relaxed the atoms without spin, in a cell whose volume the potential had set, and HSE06 was run on the result. A gap lies between a cell's highest filled and lowest empty levels at Γ, so tail and defect states count. The formation energy is from the elements' crystals and O₂ and N₂ molecules, with no correction. The quench is many orders of magnitude faster than any real melt's, and the glass has no hydrogen or pores, so a deposited film may be denser or lighter. This composition may crystallise, unmix or lose nitrogen when it is really melted.", "check_against_measurements": "None of these values has been checked against measurements.", "atoms_in_the_cell": {"N": 14, "O": 35, "Si": 26, "Ti": 2}, "shows_crystalline_order": false, "formation_energy_ev_per_atom": -2.269, "r2scan_gap_ev": 2.076, "hse06_gap_ev": 3.191, "relaxation": {"converged": true, "steps": 6, "energy_change_ev": -0.139, "largest_force_left_ev_per_angstrom": 0.041}, "structure_from_the_learned_potential": {"cubic_cell_side_angstrom": 10.087, "positions_angstrom": {"N": [[7.721, 6.439, 7.233], [3.339, 4.242, 0.952], [8.164, 0.648, 5.206], [6.599, 3.535, 9.891], [3.559, 10.04, 6.468], [1.543, 9.144, 8.412], [1.046, 4.334, 9.294], [3.097, 7.51, 5.156], [8.801, 9.056, 7.619], [0.736, 10.036, 5.904], [1.909, 1.909, 7.768], [8.796, 8.532, 4.424], [7.296, 6.043, 4.513], [2.469, 6.636, 2.409]], "O": [[2.675, 1.258, 4.366], [7.419, 3.172, 4.734], [9.675, 10.002, 0.103], [7.493, 4.451, 2.412], [9.607, 7.448, 9.271], [7.185, 7.444, 2.268], [3.962, 1.096, 1.292], [6.73, 2.097, 7.039], [2.998, 4.786, 5.295], [1.259, 2.27, 0.388], [8.596, 2.284, 1.24], [4.428, 2.159, 8.911], [7.29, 0.772, 9.72], [5.964, 2.467, 1.998], [4.958, 6.58, 1.019], [8.014, 0.001, 2.226], [9.304, 2.384, 8.479], [3.225, 8.836, 0.379], [1.637, 9.004, 3.473], [5.518, 1.207, 4.844], [1.644, 6.137, 7.127], [2.6, 6.52, 9.622], [7.063, 7.497, 9.646], [9.538, 6.598, 2.657], [4.064, 2.736, 6.202], [5.428, 5.261, 6.363], [5.642, 7.889, 5.986], [0.902, 4.485, 2.085], [4.086, 8.909, 2.882], [3.839, 7.864, 7.89], [5.239, 4.203, 4.048], [3.328, 4.371, 8.004], [5.695, 9.124, 0.937], [0.942, 5.918, 4.518], [0.057, 0.842, 3.448]], "Si": [[2.141, 6.132, 5.562], [8.713, 0.038, 3.678], [0.744, 2.639, 8.912], [4.503, 4.319, 5.468], [2.093, 5.332, 8.465], [8.152, 7.467, 8.398], [0.898, 5.916, 2.878], [1.322, 0.281, 4.297], [6.582, 6.477, 6.078], [2.886, 7.981, 3.468], [1.648, 3.818, 0.807], [8.417, 0.697, 0.807], [4.107, 8.337, 6.338], [2.798, 8.186, 9.082], [3.423, 2.752, 7.833], [7.251, 3.24, 1.349], [9.975, 9.006, 8.916], [6.889, 4.48, 3.923], [9.106, 9.451, 5.978], [8.228, 7.154, 3.505], [3.992, 1.187, 5.349], [4.247, 9.618, 1.395], [6.282, 7.616, 0.959], [1.894, 0.225, 7.155], [3.47, 5.954, 1.136], [6.964, 1.783, 5.463]], "Ti": [[4.708, 2.699, 0.65], [7.419, 2.315, 8.72]]}}, "structure_relaxed_by_dft": {"cubic_cell_side_angstrom": 10.087, "positions_angstrom": {"N": [[7.746, 6.428, 7.238], [3.337, 4.265, 0.952], [8.138, 0.635, 5.183], [6.555, 3.463, 9.905], [3.553, 10.035, 6.445], [1.544, 9.13, 8.4], [1.045, 4.335, 9.29], [3.123, 7.496, 5.155], [8.803, 9.037, 7.627], [0.715, 10.056, 5.912], [1.912, 1.899, 7.788], [8.81, 8.524, 4.424], [7.286, 6.04, 4.515], [2.455, 6.651, 2.413]], "O": [[2.666, 1.28, 4.371], [7.409, 3.177, 4.729], [9.703, 10.009, 0.098], [7.469, 4.449, 2.402], [9.594, 7.454, 9.301], [7.192, 7.464, 2.288], [3.965, 1.086, 1.263], [6.722, 2.092, 7.032], [2.974, 4.768, 5.287], [1.277, 2.286, 0.417], [8.596, 2.29, 1.242], [4.424, 2.178, 8.905], [7.325, 0.768, 9.695], [5.952, 2.448, 2.007], [4.965, 6.582, 1.06], [8.029, 0.0, 2.202], [9.32, 2.355, 8.527], [3.23, 8.814, 0.369], [1.637, 9.01, 3.523], [5.503, 1.218, 4.823], [1.648, 6.158, 7.117], [2.601, 6.526, 9.59], [7.066, 7.492, 9.655], [9.53, 6.583, 2.648], [4.074, 2.734, 6.211], [5.417, 5.281, 6.359], [5.666, 7.907, 5.99], [0.882, 4.49, 2.083], [4.078, 8.905, 2.872], [3.869, 7.877, 7.882], [5.221, 4.219, 4.038], [3.307, 4.373, 7.971], [5.706, 9.131, 0.934], [0.933, 5.948, 4.518], [0.05, 0.833, 3.442]], "Si": [[2.15, 6.132, 5.557], [8.707, 0.015, 3.663], [0.756, 2.633, 8.938], [4.491, 4.338, 5.466], [2.081, 5.334, 8.447], [8.152, 7.456, 8.407], [0.888, 5.915, 2.881], [1.304, 0.301, 4.312], [6.603, 6.469, 6.096], [2.883, 7.994, 3.479], [1.651, 3.838, 0.806], [8.444, 0.707, 0.79], [4.137, 8.339, 6.33], [2.807, 8.18, 9.061], [3.42, 2.755, 7.833], [7.242, 3.218, 1.363], [9.974, 9.0, 8.914], [6.874, 4.485, 3.919], [9.077, 9.457, 5.993], [8.234, 7.142, 3.522], [3.988, 1.198, 5.342], [4.247, 9.607, 1.385], [6.297, 7.624, 0.966], [1.891, 0.217, 7.151], [3.483, 5.959, 1.165], [6.967, 1.788, 5.463]], "Ti": [[4.724, 2.691, 0.638], [7.432, 2.309, 8.707]]}}, "run_times": ["a learned potential's quench at 7 K/ps in LAMMPS, 4 melts to a run, 4 runs (401 atoms): 4,986 to 5,701 s each on 4 vCPUs (AMD EPYC).", "a learned potential's quench of 6 small cells in LAMMPS (77 atoms): 268 s on 4 vCPUs (AMD EPYC).", "r²SCAN relaxation, 6 runs (77 to 82 atoms): 15 to 56 s each on 16 vCPUs (AMD EPYC, Intel Xeon).", "r²SCAN single point, 6 runs (77 to 82 atoms): 5 to 26 s each on 16 vCPUs (AMD EPYC, Intel Xeon).", "HSE06 single point, 6 runs (77 to 82 atoms): 13 to 27 s each on 16 vCPUs (AMD EPYC, Intel Xeon)."]}